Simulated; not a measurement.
{"material": "P6₃/mmc Ru(0001) on Imma MgB₇(011)", "family": "metals on semiconductors and insulators", "design": {"substrate": "MgB7", "film": "Ru", "fit": 1}, "method": "One abrupt interface between two stoichiometric slabs in vacuum, at 0 K, with the film strained to the substrate. Indices are on the axes of each space group's standard setting. Each crystal was relaxed beforehand in r²SCAN+rVV10 in VASP. The learned potential PET-MAD ranked its faces and endings, and with D3 chose the arrangement, and but for magnetic metals and some other magnets set the film's thinning and inner displacements and each slab's far face, which DFT holds as they are. r²SCAN+rVV10 in our DFT code (PAW, 480 eV, dipole correction) relaxed up to 6 Å on each side of the interface, and the same atoms of each slab alone, for up to three pairs of endings. The values are those of the pair with the highest work of separation less the cost of its two cuts, which is the potential's less what the bare slabs gain in DFT. Band edges are those of the unstrained bulk crystals in HSE06, plus any spin–orbit shift from r²SCAN in VASP, lined up by the atoms' potentials in each slab's middle, and followed to the interface along any field there.", "check_against_measurements": {"summary": "The barriers were compared with published measurements on 249 pairs, whatever face was measured and with a pair's two barriers related by its measured gap, and were 0.45 eV off for electrons and 0.53 for holes (root mean square), with the largest misses on wide gaps. Their differences between two substrates under one metal beat predicting none, though for electrons only narrowly without the gaps of over 5 eV, but those between two metals on one substrate didn't: they were 0.44 eV off against 0.38, though 70% of those measured at 0.2 eV or more had the right sign. The works were compared with those of 62 pairs, mostly from liquid drops on ceramics or glass and then raised by 28% (the median by which the solid metals' calculated surface energies exceed their liquids' measured surface tensions), and were 0.76 J/m² too high on average, most of all on nitrides, SiC and diamond, and their differences were worse than predicting none (1.04 against 0.54 J/m²). The dipole is unchecked. Where two metals' barriers were calculated to differ by 0.65 eV or more, the measured difference was typically a third of that, so a ranking of metals is the calculation's, and may not hold in real contacts. The 25 electron barriers that were calculated at 0.6 eV or less, with 1.5 eV or more for holes, were 0.5 eV too low on average. About a fifth of the library was added after this comparison: most of its magnets, ordered alloys and semimetals, every crystal of over 24 atoms, and those with Pr, Nd or a noble gas. Eleven electron barriers with those metals, seven of them Cr's, were then 0.77 eV off, or 0.43 without Cr on BN, which was 2.2 eV too low. Three more were stopped unfinished.", "properties": {"electron barrier": {"bar": "missed, with an error in a change of substrate of 0.63 eV, against a bar of 0.40 and 1.31 for predicting no change", "least_change_taken_as_resolved": "0.65 eV"}, "hole barrier": {"bar": "missed, with an error in a change of substrate of 0.80 eV, against a bar of 0.40 and 1.71 for predicting no change", "least_change_taken_as_resolved": "0.8 eV"}}, "failed": {"a barrier's change between two metals on one substrate": "an error of 0.44 eV, against a bar of 0.40 and 0.38 for predicting no change", "work of separation": "an error in a change of 1.04 J/m², against a bar of 0.45 and 0.54 for predicting no change"}}, "known_limit": "Against measurements of liquid metals on crystals with a gap, this method's works of separation did worse than predicting no change. They are those of ideal, clean faces, and can be many times the measured ones, above all on diamond, SiC and nitrides. Our DFT code often warns that a k-mesh, which is shifted off Γ, lacks the crystal's symmetry. For 107 bulk crystals with that warning, the HSE06 gaps were within 0.1 eV of VASP's. Its effect on the slabs is untested.", "warnings": ["Only those faces of MgB₇ that have small cells were tried, so it may have one of lower energy.", "Nothing tests how far the two crystals would react in time, or whether this interface could be grown. Other faces, endings or oxygen contents can give very different values."], "caution": "Some of these results are doubtful; see the notes after them.", "substrate": {"formula": "MgB7", "space_group": "Imma", "lattice_lengths_A": [5.954, 10.416, 8.092], "face": "(011)", "cells_in_the_ending": 1, "outer_planes_before_relaxing": "MgB₅, B₄ at 1.1 Å, B at 1.3 Å, B at 2.0 Å", "on_the_relaxed_bare_face": "each element's outermost atom lies at a depth of 0.0 Å for B and 0.2 Å for Mg", "hse06_gap_eV": 2.15, "r2scan_rvv10_gap_without_spin_orbit_coupling_eV": 1.67, "spin_orbit_coupling_included": false, "bare_ionisation_energy_eV": 5.92, "bare_electron_affinity_eV": 3.77}, "film": {"formula": "Ru", "space_group": "P6_3/mmc", "lattice_lengths_A": [2.699, 2.699, 4.267], "face": "(0001)", "cells_in_the_ending": 1, "outer_planes_before_relaxing": "Ru, Ru at 2.1 Å", "note": "The lattice lengths are the unstrained crystal's, and the bare levels the strained film's.", "bare_work_function_eV": 5.05}, "fit": "12 cells of Ru(0001) on 2 of MgB₇(011), with [5-4-10] along [1-11], in 78.5 Å² and 264 atoms; the film is strained by +3.2% and +0.5% in the plane and −0.7% along its normal", "values": {"electron_barrier_eV": 1.13, "hole_barrier_eV": 1.03, "work_of_separation_J_per_m2": 4.19, "shortest_distance_across_A": 2.06, "interface_dipole_eV": 0.16}, "standard_errors": {}, "definitions": {"electron_barrier_eV": "The substrate's conduction edge less the Fermi level.", "hole_barrier_eV": "The Fermi level less the substrate's valence edge.", "work_of_separation_J_per_m2": "The energy to part the interface into two relaxed slabs, with the film still strained.", "shortest_distance_across_A": "The shortest distance between an atom of the substrate and one of the film.", "interface_dipole_eV": "How far joining raises the film's levels against the substrate's, from where a common vacuum level puts them."}, "search": ["the learned potential PET-MAD, with D3's dispersion, relaxed 32 placings, and has a work of separation of 4.03 J/m² for this one", "MgB₇ ends, before relaxing and in one cell of its face, in MgB₅, B₄ at 1.1 Å, B at 1.3 Å, B at 2.0 Å", "Ru ends, before relaxing and in one cell of its face, in Ru, Ru at 2.1 Å"], "other_endings": [], "bonding": "shortest distance across 2.06 Å (Ru–B, the film's atom first); contacts within 1.17 times their covalent radii and 0.7 Å of both atoms' shortest: Ru–B 33.1 per nm² at 2.06–2.67 Å, Ru–Mg 5.1 per nm² at 2.52–2.75 Å", "structure": {"cell_A": [[-2.977, 6.595, 0.0], [-8.932, -6.595, 0.0], [0.0, 0.0, 43.2]], "symbols": "B B Mg B B B B B B B B B B B B Mg Mg B B B B B B B B B B B B Mg B B B B Mg B B B B B B B B B B B B Mg Mg B B B B B B B B B B B B Mg B B B B Mg B B B B B B B B B B B B Mg Mg B B B B B B B B B B B B Mg B B B B Mg B B B B B B B B B B B B Mg Mg B B B B B B B B B B B B Mg B B B B Mg B B B B B B B B B B B B Mg Mg B B B B B B B B B B B B Mg B B B B Mg B B B B B B B B B B B B Mg Mg B B B B B B B B B B B B Mg B B Ru Ru Ru Ru Ru Ru Ru Ru Ru Ru Ru Ru Ru Ru Ru Ru Ru Ru Ru Ru Ru Ru Ru Ru Ru Ru Ru Ru Ru Ru Ru Ru Ru Ru Ru Ru Ru Ru Ru Ru Ru Ru Ru Ru Ru Ru Ru Ru Ru Ru Ru Ru Ru Ru Ru Ru Ru Ru Ru Ru Ru Ru Ru Ru Ru Ru Ru Ru Ru Ru Ru Ru", "substrate_atoms": 192, "positions_from_the_learned_potential_A": [[-2.13, 2.18, 6.61], [-3.83, 2.18, 6.61], [-2.95, 4.42, 6.76], [-4.35, 0.4, 6.66], [-1.6, 0.41, 6.66], [-8.93, -0.61, 6.9], [-8.93, -6.31, 7.19], [-2.98, 1.0, 7.53], [-8.02, -3.61, 7.58], [-9.84, -3.61, 7.59], [-8.93, -2.07, 7.82], [-8.93, -4.88, 8.41], [-7.48, -2.5, 8.86], [-10.38, -2.5, 8.87], [-2.98, 4.87, 9.0], [-10.45, -0.09, 8.96], [-7.42, -0.09, 8.96], [-2.98, 1.47, 9.3], [-1.47, 2.37, 9.25], [-4.49, 2.37, 9.25], [-8.93, -1.79, 9.67], [-8.93, -4.62, 10.25], [-9.85, -3.07, 10.52], [-8.01, -3.07, 10.52], [-2.98, 5.56, 10.6], [-8.93, -0.21, 10.56], [-8.93, -5.96, 11.34], [-10.44, -0.43, 11.46], [-7.43, -0.43, 11.46], [-2.98, 1.88, 11.51], [-3.9, 4.41, 11.61], [-2.05, 4.41, 11.61], [-5.03, 0.48, 12.88], [-0.93, 0.48, 12.88], [-8.93, -3.58, 12.97], [-7.43, -1.27, 13.03], [-10.44, -1.27, 13.03], [-2.98, 4.25, 13.15], [-8.93, -1.45, 13.89], [-2.98, 5.94, 13.9], [-2.05, 1.35, 13.98], [-3.9, 1.35, 13.98], [-2.98, 2.88, 14.22], [-2.98, 0.07, 14.84], [-1.51, 2.5, 15.22], [-4.45, 2.5, 15.22], [-8.93, -3.23, 15.27], [-7.44, -1.67, 15.44], [-10.42, -1.67, 15.44], [-2.98, 6.49, 15.61], [-4.45, 0.77, 15.65], [-1.51, 0.77, 15.65], [-2.98, 3.19, 16.04], [-2.98, 0.38, 16.66], [-3.9, 1.92, 16.89], [-2.05, 1.92, 16.89], [-8.93, -2.68, 16.98], [-2.98, 4.71, 16.99], [-8.93, -0.99, 17.73], [-7.46, -2.06, 17.85], [-10.4, -2.06, 17.85], [-8.93, -6.35, 17.9], [-9.86, -3.82, 18.0], [-8.0, -3.82, 18.0], [-8.0, -1.15, 19.27], [-9.86, -1.15, 19.27], [-2.98, 1.38, 19.36], [-10.4, -2.9, 19.42], [-7.46, -2.9, 19.42], [-8.93, -3.97, 19.54], [-2.96, 3.49, 20.29], [-8.93, -2.3, 20.28], [-10.98, -0.26, 20.38], [-6.88, -0.28, 20.36], [-8.93, -5.31, 20.63], [-2.98, 5.05, 21.22], [-4.49, 0.89, 21.59], [-1.47, 0.89, 21.61], [-2.96, 1.78, 21.62], [-10.42, -3.27, 21.88], [-4.47, 3.32, 21.78], [-8.93, -1.71, 21.92], [-7.41, -0.86, 22.02], [-10.46, -0.85, 22.03], [-8.95, -5.03, 22.48], [-3.01, 5.36, 23.04], [-0.95, 0.29, 23.27], [-5.06, 0.34, 23.24], [-2.97, 2.32, 23.38], [-8.93, -3.51, 23.53], [-3.05, 4.0, 24.13], [-1.55, 3.02, 24.42], [-4.44, 2.95, 24.04], [-8.99, -1.18, 23.99], [-3.97, 1.26, 24.32], [-2.09, 1.09, 24.38], [-8.08, 2.18, 6.61], [-6.8, -4.42, 6.61], [-5.93, -2.18, 6.76], [-10.31, 0.4, 6.66], [-7.55, 0.41, 6.66], [-2.98, -0.61, 6.9], [-5.95, 0.29, 7.19], [-8.93, 1.0, 7.53], [-5.04, 2.99, 7.58], [-6.86, 2.99, 7.59], [-2.98, -2.07, 7.82], [-5.96, 1.72, 8.41], [-4.5, 4.09, 8.86], [-4.43, -2.5, 8.87], [-5.95, -1.73, 9.0], [-4.49, -0.09, 8.96], [-1.47, -0.09, 8.96], [-8.93, 1.47, 9.3], [-7.42, 2.37, 9.25], [-7.47, -4.23, 9.25], [-2.98, -1.79, 9.67], [-5.95, 1.98, 10.25], [-6.87, 3.52, 10.52], [-5.03, 3.52, 10.52], [-5.95, -1.04, 10.6], [-2.98, -0.21, 10.56], [-5.95, 0.64, 11.34], [-4.48, -0.43, 11.46], [-1.47, -0.43, 11.46], [-8.93, 1.88, 11.51], [-6.88, -2.19, 11.61], [-5.03, -2.19, 11.61], [-10.98, 0.48, 12.88], [-6.88, 0.48, 12.88], [-5.95, 3.01, 12.97], [-4.45, 5.32, 13.03], [-4.48, -1.27, 13.03], [-5.95, -2.34, 13.15], [-2.98, -1.45, 13.89], [-5.95, -0.66, 13.9], [-8.0, 1.35, 13.98], [-9.86, 1.35, 13.98], [-5.95, -3.72, 14.22], [-8.93, 0.07, 14.84], [-7.46, 2.5, 15.22], [-7.43, -4.1, 15.22], [-5.95, 3.37, 15.27], [-4.47, 4.93, 15.44], [-4.47, -1.67, 15.44], [-5.95, -0.11, 15.61], [-10.4, 0.77, 15.65], [-7.46, 0.77, 15.65], [-5.95, -3.41, 16.04], [-8.93, 0.38, 16.66], [-6.88, -4.68, 16.89], [-8.0, 1.92, 16.89], [-5.95, 3.92, 16.98], [-5.95, -1.89, 16.99], [-2.98, -0.99, 17.73], [-4.48, 4.53, 17.85], [-4.45, -2.06, 17.85], [-5.95, 0.25, 17.9], [-6.88, 2.78, 18.0], [-5.03, 2.78, 18.0], [-2.05, -1.15, 19.27], [-3.9, -1.15, 19.27], [-8.93, 1.38, 19.36], [-4.45, -2.9, 19.42], [-4.48, 3.69, 19.42], [-5.95, 2.62, 19.54], [-5.97, -3.1, 20.3], [-5.96, 4.31, 20.27], [-5.03, -0.27, 20.36], [-0.92, -0.26, 20.36], [-5.96, 1.26, 20.59], [-5.96, -1.55, 21.23], [-10.46, 0.9, 21.64], [-7.43, 0.88, 21.6], [-8.94, 1.76, 21.67], [-4.5, -3.28, 21.85], [-7.44, -3.27, 21.9], [-2.99, -1.74, 21.93], [-1.48, -0.85, 22.01], [-4.49, -0.84, 22.02], [-5.97, 1.57, 22.38], [-5.94, -1.22, 23.08], [-6.87, 0.3, 23.24], [-11.02, 0.3, 23.29], [-5.94, -4.29, 23.5], [-5.94, 3.12, 23.31], [-5.79, -2.58, 24.26], [-7.36, 2.85, 24.3], [-7.38, -3.73, 24.34], [-3.09, -1.15, 24.02], [-9.83, 1.02, 24.43], [-7.97, 1.03, 24.39], [-5.75, 0.14, 36.59], [-6.41, -1.31, 34.56], [-5.75, 0.15, 32.42], [-6.43, -1.3, 30.32], [-5.76, 0.14, 28.21], [-6.48, -1.3, 26.08], [-7.99, -1.5, 36.59], [-8.65, -2.95, 34.56], [-7.99, -1.5, 32.42], [-8.64, -2.95, 30.33], [-8.01, -1.54, 28.16], [-8.71, -3.05, 25.92], [-8.24, 1.24, 36.59], [-8.9, -0.21, 34.56], [-8.23, 1.25, 32.42], [-8.9, -0.21, 30.31], [-8.18, 1.29, 28.23], [-8.89, -0.07, 26.19], [-5.51, -2.6, 36.59], [-6.17, -4.05, 34.56], [-5.5, -2.6, 32.42], [-6.18, -4.04, 30.31], [-5.52, -2.54, 28.19], [-6.19, -4.01, 26.15], [-10.22, -3.15, 36.59], [-1.95, 1.99, 34.56], [-10.22, -3.15, 32.42], [-1.96, 2.01, 30.32], [-10.19, -3.1, 28.23], [-1.96, 1.94, 26.3], [-10.47, -0.41, 36.59], [-2.2, 4.74, 34.56], [-10.47, -0.4, 32.42], [-2.19, 4.75, 30.34], [-10.5, -0.41, 28.2], [-2.19, 4.66, 26.06], [-7.74, -4.25, 36.59], [-8.4, -5.7, 34.56], [-7.74, -4.25, 32.42], [-8.38, -5.69, 30.34], [-7.78, -4.25, 28.17], [-8.4, -5.76, 26.1], [-3.52, 1.79, 36.59], [-4.18, 0.34, 34.56], [-3.52, 1.8, 32.42], [-4.19, 0.32, 30.33], [-3.59, 1.77, 28.25], [-4.19, 0.28, 26.17], [-3.77, 4.54, 36.59], [-4.43, 3.09, 34.56], [-3.77, 4.55, 32.42], [-4.44, 3.1, 30.33], [-3.74, 4.55, 28.2], [-4.4, 3.09, 26.1], [-1.04, 0.69, 36.59], [-1.7, -0.76, 34.56], [-1.04, 0.7, 32.42], [-1.7, -0.77, 30.34], [-1.02, 0.68, 28.28], [-1.62, -0.7, 26.18], [-6.0, 2.89, 36.59], [-6.66, 1.44, 34.56], [-6.0, 2.9, 32.42], [-6.64, 1.46, 30.33], [-6.0, 2.91, 28.18], [-6.67, 1.46, 26.1], [-3.27, -0.96, 36.59], [-3.93, -2.4, 34.56], [-3.27, -0.95, 32.42], [-3.93, -2.4, 30.32], [-3.24, -0.98, 28.21], [-4.06, -2.45, 26.09]], "relaxed_positions_A": [[-2.13, 2.18, 6.61], [-3.83, 2.18, 6.61], [-2.95, 4.42, 6.76], [-4.35, 0.4, 6.66], [-1.6, 0.41, 6.66], [-8.93, -0.61, 6.9], [-8.93, -6.31, 7.19], [-2.98, 1.0, 7.53], [-8.02, -3.61, 7.58], [-9.84, -3.61, 7.59], [-8.93, -2.07, 7.82], [-8.93, -4.88, 8.41], [-7.48, -2.5, 8.86], [-10.38, -2.5, 8.87], [-2.98, 4.87, 9.0], [-10.45, -0.09, 8.96], [-7.42, -0.09, 8.96], [-2.98, 1.47, 9.3], [-1.47, 2.37, 9.25], [-4.49, 2.37, 9.25], [-8.93, -1.79, 9.67], [-8.93, -4.62, 10.25], [-9.85, -3.07, 10.52], [-8.01, -3.07, 10.52], [-2.98, 5.56, 10.6], [-8.93, -0.21, 10.56], [-8.93, -5.96, 11.34], [-10.44, -0.43, 11.46], [-7.43, -0.43, 11.46], [-2.98, 1.88, 11.51], [-3.9, 4.41, 11.61], [-2.05, 4.41, 11.61], [-5.03, 0.48, 12.88], [-0.93, 0.48, 12.88], [-8.93, -3.58, 12.97], [-7.43, -1.27, 13.03], [-10.44, -1.27, 13.03], [-2.98, 4.25, 13.15], [-8.93, -1.45, 13.89], [-2.98, 5.94, 13.9], [-2.05, 1.35, 13.98], [-3.9, 1.35, 13.98], [-2.98, 2.88, 14.22], [-2.98, 0.07, 14.84], [-1.51, 2.5, 15.22], [-4.45, 2.5, 15.22], [-8.93, -3.23, 15.27], [-7.44, -1.67, 15.44], [-10.42, -1.67, 15.44], [-2.98, 6.49, 15.61], [-4.45, 0.77, 15.65], [-1.51, 0.77, 15.65], [-2.98, 3.19, 16.04], [-2.98, 0.38, 16.66], [-3.9, 1.92, 16.89], [-2.05, 1.92, 16.89], [-8.93, -2.68, 16.98], [-2.98, 4.71, 16.99], [-8.93, -0.99, 17.73], [-7.46, -2.06, 17.85], [-10.4, -2.06, 17.85], [-8.93, -6.35, 17.9], [-9.86, -3.82, 18.0], [-8.0, -3.82, 18.0], [-8.0, -1.15, 19.27], [-9.86, -1.15, 19.27], [-2.98, 1.38, 19.36], [-10.4, -2.9, 19.42], [-7.46, -2.9, 19.42], [-8.93, -3.97, 19.54], [-2.96, 3.52, 20.29], [-8.93, -2.31, 20.27], [-10.98, -0.26, 20.39], [-6.88, -0.28, 20.37], [-8.93, -5.32, 20.63], [-2.98, 5.05, 21.23], [-4.48, 0.88, 21.6], [-1.47, 0.89, 21.62], [-2.97, 1.77, 21.66], [-10.42, -3.26, 21.93], [-4.47, 3.32, 21.81], [-8.93, -1.67, 21.88], [-7.41, -0.86, 22.03], [-10.47, -0.84, 22.04], [-8.95, -5.04, 22.5], [-3.01, 5.35, 23.06], [-0.95, 0.27, 23.29], [-5.07, 0.32, 23.26], [-2.97, 2.29, 23.41], [-8.93, -3.58, 23.6], [-3.03, 3.98, 24.16], [-1.56, 3.01, 24.45], [-4.44, 2.94, 24.1], [-8.98, -1.24, 23.99], [-3.97, 1.24, 24.36], [-2.1, 1.06, 24.43], [-8.08, 2.18, 6.61], [-6.8, -4.42, 6.61], [-5.93, -2.18, 6.76], [-10.31, 0.4, 6.66], [-7.55, 0.41, 6.66], [-2.98, -0.61, 6.9], [-5.95, 0.29, 7.19], [-8.93, 1.0, 7.53], [-5.04, 2.99, 7.58], [-6.86, 2.99, 7.59], [-2.98, -2.07, 7.82], [-5.96, 1.72, 8.41], [-4.5, 4.09, 8.86], [-4.43, -2.5, 8.87], [-5.95, -1.73, 9.0], [-4.49, -0.09, 8.96], [-1.47, -0.09, 8.96], [-8.93, 1.47, 9.3], [-7.42, 2.37, 9.25], [-7.47, -4.23, 9.25], [-2.98, -1.79, 9.67], [-5.95, 1.98, 10.25], [-6.87, 3.52, 10.52], [-5.03, 3.52, 10.52], [-5.95, -1.04, 10.6], [-2.98, -0.21, 10.56], [-5.95, 0.64, 11.34], [-4.48, -0.43, 11.46], [-1.47, -0.43, 11.46], [-8.93, 1.88, 11.51], [-6.88, -2.19, 11.61], [-5.03, -2.19, 11.61], [-10.98, 0.48, 12.88], [-6.88, 0.48, 12.88], [-5.95, 3.01, 12.97], [-4.45, 5.32, 13.03], [-4.48, -1.27, 13.03], [-5.95, -2.34, 13.15], [-2.98, -1.45, 13.89], [-5.95, -0.66, 13.9], [-8.0, 1.35, 13.98], [-9.86, 1.35, 13.98], [-5.95, -3.72, 14.22], [-8.93, 0.07, 14.84], [-7.46, 2.5, 15.22], [-7.43, -4.1, 15.22], [-5.95, 3.37, 15.27], [-4.47, 4.93, 15.44], [-4.47, -1.67, 15.44], [-5.95, -0.11, 15.61], [-10.4, 0.77, 15.65], [-7.46, 0.77, 15.65], [-5.95, -3.41, 16.04], [-8.93, 0.38, 16.66], [-6.88, -4.68, 16.89], [-8.0, 1.92, 16.89], [-5.95, 3.92, 16.98], [-5.95, -1.89, 16.99], [-2.98, -0.99, 17.73], [-4.48, 4.53, 17.85], [-4.45, -2.06, 17.85], [-5.95, 0.25, 17.9], [-6.88, 2.78, 18.0], [-5.03, 2.78, 18.0], [-2.05, -1.15, 19.27], [-3.9, -1.15, 19.27], [-8.93, 1.38, 19.36], [-4.45, -2.9, 19.42], [-4.48, 3.69, 19.42], [-5.95, 2.62, 19.54], [-5.96, -3.08, 20.3], [-5.96, 4.3, 20.27], [-5.03, -0.28, 20.37], [-0.93, -0.26, 20.38], [-5.96, 1.25, 20.59], [-5.96, -1.56, 21.24], [-10.46, 0.9, 21.66], [-7.44, 0.87, 21.61], [-8.94, 1.74, 21.7], [-4.5, -3.28, 21.89], [-7.44, -3.27, 21.94], [-2.99, -1.72, 21.91], [-1.48, -0.85, 22.02], [-4.49, -0.85, 22.03], [-5.97, 1.55, 22.39], [-5.94, -1.24, 23.09], [-6.87, 0.29, 23.25], [-11.02, 0.29, 23.31], [-5.93, -4.32, 23.53], [-5.95, 3.05, 23.37], [-5.82, -2.62, 24.28], [-7.38, 2.84, 24.36], [-7.37, -3.74, 24.38], [-3.09, -1.22, 24.02], [-9.82, 1.0, 24.47], [-7.96, 1.0, 24.42], [-5.74, 0.09, 36.62], [-6.4, -1.36, 34.59], [-5.73, 0.1, 32.46], [-6.41, -1.34, 30.35], [-5.75, 0.08, 28.23], [-6.46, -1.35, 26.14], [-7.97, -1.56, 36.62], [-8.63, -3.01, 34.59], [-7.97, -1.55, 32.46], [-8.62, -3.0, 30.35], [-7.98, -1.58, 28.19], [-8.68, -3.07, 26.03], [-8.22, 1.19, 36.62], [-8.88, -0.26, 34.59], [-8.21, 1.2, 32.46], [-8.88, -0.26, 30.34], [-8.18, 1.23, 28.27], [-8.88, -0.13, 26.25], [-5.49, -2.66, 36.62], [-6.15, -4.1, 34.59], [-5.48, -2.65, 32.46], [-6.16, -4.08, 30.32], [-5.51, -2.6, 28.23], [-6.14, -4.06, 26.17], [-10.2, -3.2, 36.62], [-1.93, 1.94, 34.59], [-10.2, -3.2, 32.46], [-1.93, 1.96, 30.35], [-10.18, -3.15, 28.27], [-1.94, 1.9, 26.34], [-10.45, -0.46, 36.62], [-2.18, 4.69, 34.59], [-10.45, -0.45, 32.46], [-2.17, 4.7, 30.35], [-10.47, -0.45, 28.24], [-2.16, 4.59, 26.14], [-7.72, -4.3, 36.62], [-8.38, -5.75, 34.59], [-7.72, -4.3, 32.46], [-8.36, -5.74, 30.36], [-7.75, -4.3, 28.21], [-8.36, -5.79, 26.16], [-3.5, 1.74, 36.62], [-4.16, 0.29, 34.59], [-3.5, 1.75, 32.46], [-4.17, 0.28, 30.34], [-3.55, 1.73, 28.29], [-4.15, 0.25, 26.21], [-3.75, 4.49, 36.62], [-4.41, 3.04, 34.59], [-3.75, 4.5, 32.46], [-4.42, 3.07, 30.35], [-3.73, 4.52, 28.24], [-4.38, 3.03, 26.16], [-1.02, 0.64, 36.62], [-1.68, -0.81, 34.59], [-1.02, 0.65, 32.46], [-1.68, -0.8, 30.36], [-1.0, 0.64, 28.31], [-1.57, -0.71, 26.21], [-5.98, 2.84, 36.62], [-6.64, 1.39, 34.59], [-5.98, 2.85, 32.46], [-6.62, 1.41, 30.35], [-5.98, 2.86, 28.23], [-6.68, 1.43, 26.19], [-3.25, -1.01, 36.62], [-3.91, -2.46, 34.59], [-3.25, -1.0, 32.46], [-3.92, -2.44, 30.34], [-3.21, -1.02, 28.23], [-4.05, -2.49, 26.18]], "largest_force_eV_per_A": 0.048}, "notes_on_the_results": {"warnings": ["The slab of MgB₇ carries a field, by which its levels are put 0.15 eV lower at the interface than in its middle. The values are less sure for that.", "Alone, the slab of MgB₇ has states deep in its gap, as a face that isn't fully reconstructed does. Its bare levels, the dipole and the work may therefore be far from a real surface's, and so may the line-up where the crystals hardly bond."]}, "run_times": ["structure search with the learned potential PET-MAD and D3 (264 atoms): 514 s on 16 vCPUs (AMD EPYC).", "r²SCAN+rVV10 potentials and edges of a bulk crystal in our DFT code (32 atoms): 11 s on 16 vCPUs (Intel Xeon).", "HSE06 band edges of a bulk crystal in our DFT code (32 atoms): 22 s on 16 vCPUs (Intel Xeon).", "r²SCAN+rVV10 relaxation of a slab in our DFT code, 3 runs (72 to 264 atoms): 78 to 624 s each on 16 vCPUs (AMD EPYC, Intel Xeon).", "r²SCAN+rVV10 single point of a slab in our DFT code (264 atoms): 341 s on 60 vCPUs (Intel Xeon).", "r²SCAN+rVV10 single point of a slab in our DFT code, 2 runs (72 to 192 atoms): 36 to 163 s each on 16 vCPUs (AMD EPYC)."]}